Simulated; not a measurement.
{"material": "P4₂/mcm AgTaF₆(102) on R-3m KLaTe₂(11-20)", "family": "junctions of semiconductors and insulators", "design": {"substrate": "KLaTe2", "film": "AgTaF6", "fit": 1}, "method": "One abrupt interface between two stoichiometric slabs in vacuum, at 0 K, with the film strained to the substrate. Indices are on the axes of each space group's standard setting. Each crystal was relaxed beforehand in r²SCAN+rVV10 in VASP. The learned potential PET-MAD ranked its faces and endings, and with D3 chose the arrangement, and but for magnetic metals and some other magnets set the film's thinning and inner displacements and each slab's far face, which DFT holds as they are. r²SCAN+rVV10 in our DFT code (PAW, 480 eV, dipole correction) relaxed up to 6 Å on each side of the interface, and the same atoms of each slab alone, for up to three pairs of endings. The values are those of the pair with the highest work of separation less the cost of its two cuts, which is the potential's less what the bare slabs gain in DFT. Band edges are those of the unstrained bulk crystals in HSE06, plus any spin–orbit shift from r²SCAN in VASP, lined up by the atoms' potentials in each slab's middle, and followed to the interface along any field there.", "check_against_measurements": {"summary": "The valence offsets were compared with published measurements on 103 pairs, whatever face was measured, and the conduction offsets on 40, many of them derived from measured gaps. They were 0.91 and 0.93 eV off (root mean square). Half of the valence offsets were within 0.38 eV, but 19 missed by over 1 eV, and the worst by 3.9 eV. Sorted afterwards, those with a face that is said to be made neutral by a partly filled plane, or with a warning of a field, did no better than predicting no change, and those with a gap of over 6 eV were about 1.2 eV off. The work and the dipole are unchecked. About a fifth of the library was added after this comparison: most of its magnets, ordered alloys and semimetals, every crystal of over 24 atoms, and those with Pr, Nd or a noble gas.", "properties": {"valence offset": {"bar": "missed, with a mean error in a change of 0.92 eV, against a bar of 0.35 and 1.76 for predicting no change", "least_change_taken_as_resolved": "0.95 eV"}, "conduction offset": {"bar": "missed, with a mean error in a change of 0.70 eV, against a bar of 0.35 and 1.42 for predicting no change", "least_change_taken_as_resolved": "0.95 eV"}}}, "known_limit": "Our DFT code often warns that a k-mesh, which is shifted off Γ, lacks the crystal's symmetry. For 107 bulk crystals with that warning, the HSE06 gaps were within 0.1 eV of VASP's. Its effect on the slabs is untested.", "warnings": ["Nothing tests how far the two crystals would react in time, or whether this interface could be grown. Other faces, endings or oxygen contents can give very different values."], "caution": "Some of these results are doubtful; see the notes after them.", "substrate": {"formula": "KLaTe2", "space_group": "R-3m", "lattice_lengths_A": [4.692, 4.692, 24.261], "face": "(11-20)", "cells_in_the_ending": 1, "outer_planes_before_relaxing": "KLaTe₂, KLaTe₂ at 2.3 Å", "on_the_relaxed_bare_face": "each element's outermost atom lies at a depth of 0.0 Å for K, 0.0 Å for Te and 0.4 Å for La", "hse06_gap_eV": 1.96, "r2scan_rvv10_gap_without_spin_orbit_coupling_eV": 1.93, "spin_orbit_coupling_included": true, "bare_ionisation_energy_eV": 4.65, "bare_electron_affinity_eV": 2.69}, "film": {"formula": "AgTaF6", "space_group": "P4_2/mcm", "lattice_lengths_A": [4.951, 4.951, 9.277], "face": "(102)", "cells_in_the_ending": 1, "outer_planes_before_relaxing": "F₂, F₂ at 0.7 Å, F₂ at 1.3 Å, Ag₂Ta₂ at 1.6 Å (the cut goes through a plane of F₄, and leaves it partly filled, with F₂)", "on_the_relaxed_bare_face": "each element's outermost atom lies at a depth of 0.0 Å for F, 1.7 Å for Ta and 2.1 Å for Ag", "note": "The lattice lengths are the unstrained crystal's, and the bare levels the strained film's.", "hse06_gap_eV": 5.2, "r2scan_rvv10_gap_without_spin_orbit_coupling_eV": 3.81, "spin_orbit_coupling_included": true, "bare_ionisation_energy_eV": 8.67, "bare_electron_affinity_eV": 3.47}, "fit": "2 cells of AgTaF₆(102) on 2 of KLaTe₂(11-20), with [010] along [2-201], in 131.4 Å² and 256 atoms; the film is strained by +1.6% and −3.7% in the plane and +1.8% along its normal", "values": {"valence_offset_eV": -2.92, "conduction_offset_eV": 0.32, "work_of_separation_J_per_m2": 1.05, "shortest_distance_across_A": 2.41, "interface_dipole_eV": 1.1, "alignment": "straddling (type I), with the lower conduction edge in KLaTe₂ and the higher valence edge in KLaTe₂"}, "standard_errors": {}, "definitions": {"valence_offset_eV": "The film's valence edge less the substrate's.", "conduction_offset_eV": "The film's conduction edge less the substrate's.", "work_of_separation_J_per_m2": "The energy to part the interface into two relaxed slabs, with the film still strained.", "shortest_distance_across_A": "The shortest distance between an atom of the substrate and one of the film.", "interface_dipole_eV": "How far joining raises the film's levels against the substrate's, from where a common vacuum level puts them."}, "search": ["the learned potential PET-MAD, with D3's dispersion, relaxed 32 placings, and has a work of separation of 1.11 J/m² for this one", "KLaTe₂ ends, before relaxing and in one cell of its face, in KLaTe₂, KLaTe₂ at 2.3 Å", "AgTaF₆ ends, before relaxing and in one cell of its face, in F₂, F₂ at 0.7 Å, F₂ at 1.3 Å, Ag₂Ta₂ at 1.6 Å (the cut goes through a plane of F₄, and leaves it partly filled, with F₂)"], "other_endings": [], "bonding": "shortest distance across 2.41 Å (F–La, the film's atom first); contacts within 1.17 times their covalent radii and 0.7 Å of both atoms' shortest: F–La 3.8 per nm² at 2.41–3.07 Å, F–K 3.8 per nm² at 2.50–2.96 Å, Ag–Te 3.0 per nm² at 2.63–2.67 Å", "structure": {"cell_A": [[-5.418, 8.087, 0.0], [-10.835, -8.087, 0.0], [0.0, 0.0, 51.84]], "symbols": "K La Te Te K La Te Te K La Te Te K La Te Te K La Te Te K La Te Te K La Te Te K La Te Te K La Te Te K La Te Te K La Te Te K La Te Te K La Te Te K La Te Te K La Te Te K La Te Te F F F F F F Ag Ag Ta Ta F F F F F F F F F F F F Ag Ag Ta Ta F F F F F F F F F F F F Ag Ag Ta Ta F F F F F F F F F F F F Ag Ag Ta Ta F F F F F F F F F F F F Ag Ag Ta Ta F F F F F F F F F F F F Ag Ag Ta Ta F F F F F F F F F F F F Ag Ag Ta Ta F F F F F F F F F F F F Ag Ag Ta Ta F F F F F F F F F F F F Ag Ag Ta Ta F F F F F F F F F F F F Ag Ag Ta Ta F F F F F F F F F F F F Ag Ag Ta Ta F F F F F F F F F F F F Ag Ag Ta Ta F F F F F F", "substrate_atoms": 64, "positions_from_the_learned_potential_A": [[-12.19, 0.0, 6.69], [-9.48, -4.04, 7.05], [-12.01, -5.76, 6.68], [-4.23, 5.77, 6.69], [-8.13, 0.0, 9.04], [-13.54, -4.04, 8.9], [-5.38, 2.2, 9.08], [-10.88, -2.2, 9.09], [-12.19, -0.0, 11.41], [-9.48, -4.04, 11.41], [-12.19, -5.82, 11.41], [-4.06, 5.82, 11.41], [-8.13, -0.0, 13.76], [-2.71, 4.04, 13.76], [-5.42, 2.26, 13.76], [-10.84, -2.26, 13.76], [-12.19, -0.0, 16.11], [-9.48, -4.04, 16.11], [-12.19, -5.82, 16.11], [-4.06, 5.82, 16.11], [-8.13, -0.0, 18.45], [-2.71, 4.04, 18.45], [-5.42, 2.26, 18.45], [-10.84, -2.26, 18.45], [-12.19, 0.01, 20.79], [-9.51, -4.02, 20.89], [-12.22, -5.75, 20.8], [-4.09, 5.83, 20.74], [-7.9, -0.19, 23.18], [-13.6, -3.95, 23.11], [-5.33, 2.26, 23.14], [-10.93, -2.22, 23.08], [-4.06, 0.0, 6.69], [-6.77, 4.05, 7.05], [-9.31, 2.32, 6.68], [-6.94, -2.32, 6.69], [-0.0, 0.0, 9.04], [-10.83, 4.04, 8.9], [-8.09, -5.88, 9.08], [-8.17, 5.89, 9.09], [-4.06, -0.0, 11.41], [-6.77, 4.04, 11.41], [-9.48, 2.26, 11.41], [-6.77, -2.26, 11.41], [-5.42, 8.09, 13.76], [-10.84, 4.04, 13.76], [-8.13, -5.82, 13.76], [-8.13, 5.82, 13.76], [-4.06, -0.0, 16.11], [-6.77, 4.04, 16.11], [-9.48, 2.26, 16.11], [-6.77, -2.26, 16.11], [-5.42, 8.09, 18.45], [-10.84, 4.04, 18.45], [-8.13, -5.82, 18.45], [-8.13, 5.82, 18.45], [-4.03, 0.01, 20.8], [-6.75, 4.02, 20.9], [-9.45, 2.24, 20.77], [-6.78, -2.25, 20.69], [-0.07, 0.05, 23.12], [-5.42, -4.02, 22.94], [-8.06, -5.81, 23.07], [-8.18, 5.83, 23.11], [-10.88, -3.85, 45.16], [-4.26, -1.31, 45.13], [-6.77, -0.54, 44.23], [-10.8, -6.42, 44.17], [-4.47, 1.07, 43.99], [-8.57, -4.69, 44.08], [-6.4, -4.74, 43.18], [-6.4, 7.19, 43.2], [-5.02, -0.72, 43.53], [-10.42, -4.68, 43.55], [-5.47, -2.51, 43.03], [-12.23, -4.58, 42.91], [-3.34, -0.97, 42.6], [-10.15, -2.96, 42.7], [-9.84, -5.44, 41.87], [-5.67, 0.0, 41.86], [-7.76, -1.82, 41.56], [-1.13, 0.84, 41.55], [-3.5, 1.96, 40.88], [-7.4, -4.37, 40.81], [-11.99, -4.96, 40.16], [-5.53, -2.52, 40.28], [-8.62, 5.43, 39.95], [-8.88, -6.61, 40.12], [-1.94, 1.42, 39.91], [-7.39, -2.68, 39.91], [-2.73, -0.3, 39.71], [-9.26, -2.85, 39.59], [-11.25, -7.26, 38.93], [-7.33, -1.02, 38.99], [-7.01, -3.59, 38.28], [-2.72, 2.01, 38.29], [-4.87, 0.36, 38.1], [-9.17, -5.25, 38.09], [-11.47, -4.07, 37.45], [-4.55, -2.21, 37.4], [-9.14, -2.87, 36.78], [-2.64, -0.36, 36.83], [-5.76, 7.56, 36.47], [-11.36, 3.49, 36.47], [-9.92, -4.58, 36.47], [-4.5, -0.54, 36.47], [-10.7, -6.29, 36.16], [-6.35, -0.73, 36.1], [-8.37, -5.1, 35.49], [-4.44, 1.13, 35.54], [-4.12, -1.43, 34.83], [-10.67, -3.92, 34.85], [-1.99, 2.51, 34.66], [-6.28, -3.09, 34.64], [-8.58, -1.91, 34.01], [-1.67, -0.06, 33.95], [-6.25, -0.72, 33.33], [-10.59, -6.29, 33.39], [-13.71, 1.63, 33.02], [-8.47, 5.65, 33.03], [-7.03, -2.43, 33.02], [-1.61, 1.61, 33.02], [-7.82, -4.14, 32.72], [-3.47, 1.43, 32.66], [-5.48, -2.95, 32.04], [-12.39, -4.8, 32.09], [-1.23, 0.72, 31.39], [-7.78, -1.77, 31.4], [-9.94, -3.42, 31.21], [-3.4, -0.94, 31.2], [-5.7, 0.24, 30.56], [-9.62, -5.99, 30.51], [-3.43, 1.54, 29.96], [-7.62, -4.28, 30.02], [-10.74, 3.95, 29.77], [-16.08, -0.24, 29.79], [-4.08, -0.2, 29.59], [-9.47, -4.31, 29.6], [-4.75, -1.93, 29.14], [-11.3, -4.35, 29.07], [-2.45, -0.6, 28.73], [-9.28, -2.68, 28.68], [-9.04, -5.27, 27.97], [-4.86, 0.49, 27.96], [-7.0, -1.34, 28.13], [-11.5, -6.77, 28.05], [-2.89, 2.54, 27.07], [-6.86, -3.8, 26.88], [-11.21, -4.65, 26.31], [-4.88, -2.04, 26.39], [-7.75, 5.13, 25.63], [-8.46, -5.47, 25.67], [-1.3, 1.78, 26.36], [-6.76, -1.98, 26.4], [-2.25, 0.19, 25.97], [-8.61, -2.02, 25.99], [-10.61, -7.13, 25.53], [-6.75, -0.2, 25.68], [-6.59, -2.5, 24.47], [-1.82, 2.29, 24.49], [-13.58, 0.19, 45.16], [-6.97, 2.74, 45.13], [-9.48, 3.5, 44.23], [-13.51, -2.38, 44.17], [-7.18, 5.11, 43.99], [-11.28, -0.65, 44.08], [-9.11, -0.7, 43.18], [-3.69, 3.15, 43.2], [-7.73, 3.32, 43.53], [-13.13, -0.64, 43.55], [-8.18, 1.53, 43.03], [-14.94, -0.54, 42.91], [-6.04, 3.07, 42.6], [-12.86, 1.08, 42.7], [-12.55, -1.4, 41.87], [-8.38, 4.04, 41.86], [-10.47, 2.22, 41.56], [-3.84, 4.88, 41.55], [-6.21, 6.01, 40.88], [-10.11, -0.33, 40.81], [-14.7, -0.91, 40.16], [-8.24, 1.52, 40.28], [-5.91, 1.38, 39.95], [-11.58, -2.57, 40.12], [-4.64, 5.46, 39.91], [-10.1, 1.36, 39.91], [-5.44, 3.74, 39.71], [-11.97, 1.2, 39.59], [-13.96, -3.21, 38.93], [-10.03, 3.02, 38.99], [-9.71, 0.46, 38.28], [-5.43, 6.06, 38.29], [-7.58, 4.4, 38.1], [-11.87, -1.2, 38.09], [-14.18, -0.02, 37.45], [-7.26, 1.83, 37.4], [-11.85, 1.18, 36.78], [-5.35, 3.69, 36.83], [-3.05, 3.52, 36.47], [-8.65, -0.55, 36.47], [-12.63, -0.54, 36.47], [-7.21, 3.5, 36.47], [-13.41, -2.25, 36.16], [-9.06, 3.32, 36.1], [-11.07, -1.06, 35.49], [-7.15, 5.17, 35.54], [-6.83, 2.61, 34.83], [-13.38, 0.12, 34.85], [-4.7, 6.56, 34.66], [-8.99, 0.95, 34.64], [-11.29, 2.13, 34.01], [-4.38, 3.99, 33.95], [-8.96, 3.33, 33.33], [-13.3, -2.25, 33.39], [-11.0, -2.41, 33.02], [-5.76, 1.6, 33.03], [-9.74, 1.62, 33.02], [-4.32, 5.66, 33.02], [-10.53, -0.1, 32.72], [-6.18, 5.47, 32.66], [-8.19, 1.1, 32.04], [-15.1, -0.76, 32.09], [-3.94, 4.76, 31.39], [-10.49, 2.28, 31.4], [-12.65, 0.62, 31.21], [-6.1, 3.1, 31.2], [-8.41, 4.28, 30.56], [-12.33, -1.95, 30.51], [-6.11, 5.63, 29.96], [-10.26, -0.44, 30.14], [-8.02, 0.04, 29.83], [-2.66, 3.74, 29.77], [-6.79, 3.89, 29.6], [-12.08, -0.27, 29.63], [-7.57, 2.24, 29.03], [-13.88, -0.22, 28.97], [-5.15, 3.42, 28.77], [-11.66, 1.45, 28.94], [-11.64, -1.11, 27.94], [-7.46, 4.63, 27.95], [-9.87, 3.2, 27.69], [-14.07, -2.73, 27.95], [-5.41, 6.85, 27.14], [-9.21, 0.45, 27.56], [-13.76, -0.7, 26.1], [-7.89, 2.41, 26.09], [-5.13, 1.78, 25.79], [-11.13, -1.74, 25.71], [-4.03, 5.88, 26.34], [-9.68, 1.84, 26.4], [-5.21, 4.39, 26.23], [-11.51, 1.41, 26.33], [-13.49, -3.37, 25.51], [-10.16, 3.27, 25.09], [-9.49, 0.75, 24.85], [-4.42, 6.07, 24.43]], "relaxed_positions_A": [[-12.19, 0.0, 6.69], [-9.48, -4.04, 7.05], [-12.01, -5.76, 6.68], [-4.23, 5.77, 6.69], [-8.13, 0.0, 9.04], [-13.54, -4.04, 8.9], [-5.38, 2.2, 9.08], [-10.88, -2.2, 9.09], [-12.19, 0.0, 11.41], [-9.48, -4.04, 11.41], [-12.19, -5.82, 11.41], [-4.06, 5.82, 11.41], [-8.13, 0.0, 13.76], [-2.71, 4.04, 13.76], [-5.42, 2.26, 13.76], [-10.84, -2.26, 13.76], [-12.19, 0.0, 16.11], [-9.48, -4.04, 16.11], [-12.19, -5.82, 16.11], [-4.06, 5.82, 16.11], [-8.13, 0.0, 18.45], [-2.71, 4.04, 18.45], [-5.42, 2.26, 18.45], [-10.84, -2.26, 18.45], [-12.19, 0.0, 20.79], [-9.5, -4.02, 20.84], [-12.2, -5.78, 20.8], [-4.09, 5.85, 20.77], [-7.85, -0.19, 23.18], [-13.56, -3.96, 23.08], [-5.33, 2.29, 23.16], [-10.9, -2.21, 23.09], [-4.06, 0.0, 6.69], [-6.77, 4.05, 7.05], [-9.31, 2.32, 6.68], [-6.94, -2.32, 6.69], [-0.0, 0.0, 9.04], [-10.83, 4.04, 8.9], [-8.09, -5.88, 9.08], [-8.17, 5.89, 9.09], [-4.06, 0.0, 11.41], [-6.77, 4.04, 11.41], [-9.48, 2.26, 11.41], [-6.77, -2.26, 11.41], [-5.42, 8.09, 13.76], [-10.84, 4.04, 13.76], [-8.13, -5.82, 13.76], [-8.13, 5.82, 13.76], [-4.06, 0.0, 16.11], [-6.77, 4.04, 16.11], [-9.48, 2.26, 16.11], [-6.77, -2.26, 16.11], [-5.42, 8.09, 18.45], [-10.84, 4.04, 18.45], [-8.13, -5.82, 18.45], [-8.13, 5.82, 18.45], [-4.05, 0.04, 20.8], [-6.76, 4.04, 20.85], [-9.43, 2.21, 20.78], [-6.77, -2.24, 20.72], [-0.08, 0.08, 23.12], [-5.41, -4.05, 22.94], [-8.05, -5.85, 23.08], [-8.22, 5.88, 23.09], [-10.92, -3.86, 45.17], [-4.3, -1.32, 45.14], [-6.81, -0.55, 44.24], [-10.84, -6.43, 44.19], [-4.51, 1.06, 44.0], [-8.61, -4.7, 44.1], [-6.44, -4.75, 43.19], [-6.44, 7.18, 43.21], [-5.06, -0.73, 43.54], [-10.46, -4.69, 43.57], [-5.51, -2.52, 43.05], [-12.27, -4.59, 42.93], [-3.38, -0.98, 42.62], [-10.19, -2.97, 42.72], [-9.88, -5.45, 41.89], [-5.71, -0.01, 41.88], [-7.8, -1.83, 41.58], [-1.17, 0.83, 41.56], [-3.54, 1.95, 40.89], [-7.44, -4.38, 40.83], [-12.03, -4.97, 40.17], [-5.57, -2.53, 40.29], [-8.65, 5.42, 39.96], [-8.91, -6.62, 40.13], [-1.97, 1.4, 39.93], [-7.43, -2.69, 39.92], [-2.77, -0.31, 39.72], [-9.3, -2.86, 39.6], [-11.29, -7.27, 38.95], [-7.36, -1.03, 39.0], [-7.04, -3.6, 38.29], [-2.76, 2.0, 38.31], [-4.91, 0.35, 38.12], [-9.2, -5.26, 38.1], [-11.51, -4.08, 37.47], [-4.59, -2.22, 37.41], [-9.18, -2.88, 36.79], [-2.68, -0.37, 36.85], [-5.8, 7.55, 36.48], [-11.39, 3.48, 36.49], [-9.96, -4.59, 36.48], [-4.54, -0.55, 36.48], [-10.74, -6.3, 36.18], [-6.39, -0.74, 36.12], [-8.4, -5.11, 35.5], [-4.48, 1.12, 35.55], [-4.16, -1.44, 34.85], [-10.71, -3.93, 34.86], [-2.03, 2.5, 34.67], [-6.32, -3.1, 34.66], [-8.62, -1.92, 34.02], [-1.71, -0.07, 33.97], [-6.29, -0.73, 33.34], [-10.63, -6.3, 33.4], [-13.75, 1.62, 33.03], [-8.51, 5.64, 33.04], [-7.07, -2.44, 33.04], [-1.65, 1.6, 33.04], [-7.86, -4.15, 32.73], [-3.51, 1.42, 32.67], [-5.52, -2.96, 32.05], [-12.43, -4.81, 32.11], [-1.27, 0.71, 31.4], [-7.82, -1.78, 31.42], [-9.98, -3.43, 31.23], [-3.43, -0.95, 31.21], [-5.74, 0.23, 30.58], [-9.66, -6.0, 30.52], [-3.49, 1.55, 30.03], [-7.65, -4.31, 30.1], [-10.8, 3.94, 29.72], [-16.16, -0.24, 29.74], [-4.11, -0.19, 29.6], [-9.48, -4.32, 29.6], [-4.71, -1.94, 29.16], [-11.32, -4.3, 29.09], [-2.45, -0.53, 28.78], [-9.24, -2.65, 28.76], [-9.04, -5.25, 27.99], [-4.88, 0.5, 27.98], [-6.96, -1.35, 28.14], [-11.49, -6.73, 28.07], [-2.87, 2.55, 27.14], [-6.8, -3.8, 26.99], [-11.21, -4.64, 26.33], [-4.86, -2.02, 26.42], [-7.64, 4.99, 25.5], [-8.45, -5.38, 25.65], [-1.3, 1.79, 26.36], [-6.73, -2.0, 26.4], [-2.29, 0.23, 26.04], [-8.6, -2.14, 26.05], [-10.61, -7.16, 25.58], [-6.8, -0.21, 25.74], [-6.55, -2.51, 24.49], [-1.81, 2.29, 24.51], [-13.62, 0.18, 45.17], [-7.01, 2.72, 45.14], [-9.52, 3.49, 44.24], [-13.55, -2.39, 44.19], [-7.22, 5.1, 44.0], [-11.32, -0.66, 44.1], [-9.14, -0.71, 43.19], [-3.73, 3.14, 43.21], [-7.76, 3.31, 43.54], [-13.17, -0.65, 43.57], [-8.22, 1.52, 43.05], [-14.98, -0.55, 42.93], [-6.08, 3.06, 42.62], [-12.89, 1.07, 42.72], [-12.59, -1.41, 41.89], [-8.42, 4.03, 41.88], [-10.51, 2.21, 41.58], [-3.88, 4.87, 41.56], [-6.25, 6.0, 40.89], [-10.15, -0.34, 40.83], [-14.74, -0.92, 40.17], [-8.27, 1.51, 40.29], [-5.95, 1.37, 39.96], [-11.62, -2.58, 40.13], [-4.68, 5.45, 39.93], [-10.14, 1.35, 39.92], [-5.48, 3.73, 39.72], [-12.01, 1.19, 39.6], [-14.0, -3.22, 38.95], [-10.07, 3.01, 39.0], [-9.75, 0.45, 38.29], [-5.46, 6.05, 38.31], [-7.62, 4.39, 38.12], [-11.91, -1.21, 38.1], [-14.22, -0.03, 37.47], [-7.3, 1.82, 37.41], [-11.88, 1.16, 36.79], [-5.39, 3.68, 36.85], [-3.09, 3.51, 36.48], [-8.69, -0.56, 36.49], [-12.66, -0.55, 36.48], [-7.24, 3.49, 36.48], [-13.45, -2.26, 36.18], [-9.1, 3.31, 36.12], [-11.11, -1.07, 35.5], [-7.19, 5.16, 35.55], [-6.87, 2.6, 34.85], [-13.42, 0.11, 34.86], [-4.74, 6.55, 34.67], [-9.03, 0.94, 34.66], [-11.33, 2.12, 34.02], [-4.42, 3.98, 33.97], [-9.0, 3.32, 33.34], [-13.34, -2.26, 33.4], [-11.04, -2.42, 33.03], [-5.8, 1.59, 33.04], [-9.78, 1.6, 33.04], [-4.36, 5.65, 33.04], [-10.57, -0.11, 32.73], [-6.21, 5.46, 32.67], [-8.23, 1.08, 32.05], [-15.14, -0.77, 32.11], [-3.98, 4.75, 31.4], [-10.53, 2.27, 31.42], [-12.69, 0.61, 31.23], [-6.14, 3.09, 31.21], [-8.44, 4.27, 30.58], [-12.37, -1.96, 30.52], [-6.17, 5.62, 30.02], [-10.31, -0.41, 30.19], [-8.06, -0.01, 29.77], [-2.72, 3.75, 29.7], [-6.83, 3.89, 29.6], [-12.12, -0.28, 29.63], [-7.56, 2.21, 29.07], [-13.92, -0.22, 29.0], [-5.17, 3.44, 28.81], [-11.72, 1.44, 28.96], [-11.64, -1.13, 27.98], [-7.5, 4.62, 27.98], [-9.84, 3.12, 27.75], [-14.03, -2.74, 27.95], [-5.37, 6.87, 27.24], [-9.22, 0.41, 27.51], [-13.71, -0.72, 26.16], [-7.89, 2.43, 26.13], [-5.09, 1.78, 25.77], [-11.12, -1.75, 25.7], [-4.03, 5.9, 26.35], [-9.69, 1.83, 26.38], [-5.25, 4.43, 26.31], [-11.51, 1.35, 26.35], [-13.56, -3.38, 25.48], [-10.21, 3.31, 25.16], [-9.48, 0.81, 24.79], [-4.51, 6.17, 24.5]], "largest_force_eV_per_A": 0.058}, "notes_on_the_results": {"warnings": ["AgTaF₆'s bare levels, and so the dipole, are those of its partly filled plane, and may be far from a real surface's. So may the line-up, where the crystals hardly bond."]}, "run_times": ["structure search with the learned potential PET-MAD and D3 (256 atoms): 814 s on 16 vCPUs (AMD EPYC).", "r²SCAN+rVV10 potentials and edges of a bulk crystal in our DFT code, 2 runs (4 to 16 atoms): 5 to 7 s each on 16 vCPUs (AMD EPYC).", "HSE06 band edges of a bulk crystal in our DFT code, 2 runs (4 to 16 atoms): 9 s each on 16 vCPUs (AMD EPYC).", "r²SCAN+rVV10 relaxation of a slab in our DFT code, 3 runs (64 to 256 atoms): 81 to 2,750 s each on 16 vCPUs (AMD EPYC, Intel Xeon).", "r²SCAN+rVV10 single point of a slab in our DFT code, 3 runs (64 to 256 atoms): 21 to 382 s each on 16 vCPUs (AMD EPYC, Intel Xeon)."]}